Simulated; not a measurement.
{"material": "Pnma BaCl₂(100) on R-3m NaTmS₂(0001)", "family": "junctions of semiconductors and insulators", "design": {"substrate": "NaTmS2", "film": "BaCl2", "fit": 1}, "method": "One abrupt interface between two stoichiometric slabs in vacuum, at 0 K, with the film strained to the substrate. Indices are on the axes of each space group's standard setting. Each crystal was relaxed beforehand in r²SCAN+rVV10 in VASP. The learned potential PET-MAD ranked its faces and endings, and with D3 chose the arrangement, and but for magnetic metals and some other magnets set the film's thinning and inner displacements and each slab's far face, which DFT holds as they are. r²SCAN+rVV10 in our DFT code (PAW, 480 eV, dipole correction) relaxed up to 6 Å on each side of the interface, and the same atoms of each slab alone, for up to three pairs of endings. The values are those of the pair with the highest work of separation less the cost of its two cuts, which is the potential's less what the bare slabs gain in DFT. Band edges are those of the unstrained bulk crystals in HSE06, plus any spin–orbit shift from r²SCAN in VASP, lined up by the atoms' potentials in each slab's middle, and followed to the interface along any field there.", "check_against_measurements": {"summary": "The valence offsets were compared with published measurements on 103 pairs, whatever face was measured, and the conduction offsets on 40, many of them derived from measured gaps. They were 0.91 and 0.93 eV off (root mean square). Half of the valence offsets were within 0.38 eV, but 19 missed by over 1 eV, and the worst by 3.9 eV. Sorted afterwards, those with a face that is said to be made neutral by a partly filled plane, or with a warning of a field, did no better than predicting no change, and those with a gap of over 6 eV were about 1.2 eV off. The work and the dipole are unchecked. About a fifth of the library was added after this comparison: most of its magnets, ordered alloys and semimetals, every crystal of over 24 atoms, and those with Pr, Nd or a noble gas.", "properties": {"valence offset": {"bar": "missed, with a mean error in a change of 0.92 eV, against a bar of 0.35 and 1.76 for predicting no change", "least_change_taken_as_resolved": "0.95 eV"}, "conduction offset": {"bar": "missed, with a mean error in a change of 0.70 eV, against a bar of 0.35 and 1.42 for predicting no change", "least_change_taken_as_resolved": "0.95 eV"}}}, "known_limit": "Where our DFT code holds a lanthanide's 4f shell in the core, it uses pslibrary's PAW files with an added f projector. That projector was set by agreement with VASP, so a repeat in VASP isn't wholly independent.", "warnings": ["The 4f electrons of Tm are held in the core, as for a trivalent atom, by pslibrary's PAW files with an added f projector that was set by agreement with VASP.", "Nothing tests how far the two crystals would react in time, or whether this interface could be grown. Other faces, endings or oxygen contents can give very different values."], "caution": "Some of these results are doubtful; see the notes after them.", "substrate": {"formula": "NaTmS2", "space_group": "R-3m", "lattice_lengths_A": [3.896, 3.896, 19.649], "face": "(0001)", "cells_in_the_ending": 2, "outer_planes_before_relaxing": "Na, S₂ at 1.8 Å", "on_the_relaxed_bare_face": "each element's outermost atom lies at a depth of 0.0 Å for Na, 1.4 Å for S and 2.9 Å for Tm", "hse06_gap_eV": 3.17, "r2scan_rvv10_gap_without_spin_orbit_coupling_eV": 2.67, "spin_orbit_coupling_included": true, "bare_ionisation_energy_eV": 3.58, "bare_electron_affinity_eV": 0.41}, "film": {"formula": "BaCl2", "space_group": "Pnma", "lattice_lengths_A": [7.823, 4.708, 9.422], "face": "(100)", "cells_in_the_ending": 1, "outer_planes_before_relaxing": "Cl, Cl at 0.9 Å, Ba₂ at 1.7 Å, Cl at 2.6 Å", "on_the_relaxed_bare_face": "each element's outermost atom lies at a depth of 0.0 Å for Cl and 1.2 Å for Ba", "note": "The lattice lengths are the unstrained crystal's, and the bare levels the strained film's.", "hse06_gap_eV": 6.25, "r2scan_rvv10_gap_without_spin_orbit_coupling_eV": 5.46, "spin_orbit_coupling_included": true, "bare_ionisation_energy_eV": 8.32, "bare_electron_affinity_eV": 2.07}, "fit": "3 cells of BaCl₂(100) on 10 of NaTmS₂(0001), with [01-1] along [5-1-40], in 131.5 Å² and 210 atoms; the film is strained by +1.3% and −2.5% in the plane and +0.8% along its normal", "values": {"valence_offset_eV": -2.7, "conduction_offset_eV": 0.39, "work_of_separation_J_per_m2": 0.36, "shortest_distance_across_A": 2.66, "interface_dipole_eV": 2.05, "alignment": "straddling (type I), with the lower conduction edge in NaTmS₂ and the higher valence edge in NaTmS₂"}, "standard_errors": {}, "definitions": {"valence_offset_eV": "The film's valence edge less the substrate's.", "conduction_offset_eV": "The film's conduction edge less the substrate's.", "work_of_separation_J_per_m2": "The energy to part the interface into two relaxed slabs, with the film still strained.", "shortest_distance_across_A": "The shortest distance between an atom of the substrate and one of the film.", "interface_dipole_eV": "How far joining raises the film's levels against the substrate's, from where a common vacuum level puts them."}, "search": ["the learned potential PET-MAD, with D3's dispersion, relaxed 32 placings, and has a work of separation of 0.31 J/m² for this one", "NaTmS₂(0001) is made neutral by a partly filled outer plane, and ends, before relaxing and in 2 cells of its face, in Na, S₂ at 1.8 Å", "BaCl₂ ends, before relaxing and in one cell of its face, in Cl, Cl at 0.9 Å, Ba₂ at 1.7 Å, Cl at 2.6 Å", "the potential has no spin, and was given Y in place of Tm"], "other_endings": [], "bonding": "shortest distance across 2.66 Å (Cl–Na, the film's atom first); contacts within 1.17 times their covalent radii and 0.7 Å of both atoms' shortest: Cl–Na 5.3 per nm² at 2.66–2.98 Å, Ba–S 2.3 per nm² at 3.03–3.17 Å", "structure": {"cell_A": [[-1.948, -10.122, 0.0], [11.688, -6.748, 0.0], [0.0, 0.0, 53.76]], "symbols": "Na S S Tm Tm S S Na Na S S Tm Tm S S Na Na S S Tm Tm S S Na Na S S Tm Tm S S Na Na S S Tm Tm S S Na Na S S Tm Tm S S Na Na S S Tm Tm S S Na Na S S Tm Tm S S Na Na S S Tm Tm S S Na Na S S Tm Tm S S Na Na S S Tm Tm S S Na Na S S Tm Tm S S Na Na S S Tm Tm S S Na Na S S Tm Tm S S Na Na S S Tm Tm S S Na Cl Cl Ba Ba Cl Cl Cl Cl Ba Ba Cl Cl Cl Cl Ba Ba Cl Cl Cl Cl Ba Ba Cl Cl Cl Cl Ba Ba Cl Cl Cl Cl Ba Ba Cl Cl Cl Cl Ba Ba Cl Cl Cl Cl Ba Ba Cl Cl Cl Cl Ba Ba Cl Cl Cl Cl Ba Ba Cl Cl Cl Cl Ba Ba Cl Cl Cl Cl Ba Ba Cl Cl Cl Cl Ba Ba Cl Cl Cl Cl Ba Ba Cl Cl Cl Cl Ba Ba Cl Cl", "substrate_atoms": 120, "positions_from_the_learned_potential_A": [[5.82, -3.39, 6.96], [3.89, -4.5, 8.38], [7.79, -4.5, 8.33], [5.86, -12.37, 9.87], [5.82, -5.63, 9.92], [3.91, -13.48, 11.43], [3.88, -6.76, 11.44], [7.79, -4.5, 13.22], [3.9, -4.5, 13.22], [5.84, -5.62, 15.0], [5.84, -12.37, 15.0], [7.79, -13.5, 16.49], [5.84, -3.37, 16.49], [5.84, -14.62, 17.98], [3.9, -4.5, 17.98], [5.84, -12.37, 19.77], [5.84, -5.62, 19.77], [5.81, -3.37, 21.51], [7.8, -13.46, 21.48], [3.9, -4.49, 23.13], [5.86, -14.61, 23.01], [5.84, -12.37, 24.54], [5.89, -5.59, 24.59], [3.93, -13.45, 26.03], [1.92, -10.14, 6.96], [-0.0, -11.25, 8.38], [3.89, -11.25, 8.33], [3.91, -8.99, 9.87], [3.87, -2.26, 9.92], [1.96, -10.11, 11.43], [1.93, -3.38, 11.44], [3.9, -11.25, 13.22], [1.95, -1.12, 13.22], [3.9, -2.25, 15.0], [3.9, -9.0, 15.0], [5.84, -10.12, 16.49], [1.95, -10.12, 16.49], [3.9, -11.25, 17.98], [0.0, -11.25, 17.98], [3.9, -9.0, 19.77], [3.9, -2.25, 19.77], [1.93, -10.13, 21.51], [5.87, -10.1, 21.54], [1.92, -1.14, 23.09], [3.91, -11.23, 23.05], [3.89, -8.98, 24.56], [1.94, -12.31, 24.66], [1.91, -9.93, 25.97], [-0.03, -6.76, 6.96], [9.74, -14.62, 8.38], [1.94, -7.87, 8.33], [1.96, -5.62, 9.87], [-0.02, -9.01, 9.92], [0.02, -6.74, 11.43], [11.67, -6.76, 11.44], [1.95, -7.87, 13.22], [9.74, -14.62, 13.22], [-0.0, -9.0, 15.0], [1.95, -5.62, 15.0], [3.9, -6.75, 16.49], [0.0, -6.75, 16.49], [1.95, -7.87, 17.98], [9.74, -14.62, 17.98], [1.95, -5.62, 19.77], [0.0, -9.0, 19.77], [0.0, -6.73, 21.5], [3.94, -6.72, 21.54], [9.71, -14.64, 23.01], [1.97, -7.85, 23.02], [1.98, -5.63, 24.62], [-0.03, -8.97, 24.5], [0.06, -6.77, 26.04], [9.71, -10.14, 6.96], [7.79, -11.25, 8.38], [-0.0, -4.5, 8.33], [0.01, -2.24, 9.87], [9.72, -12.38, 9.92], [9.76, -10.11, 11.43], [7.77, -13.51, 11.44], [0.0, -4.5, 13.22], [7.79, -11.25, 13.22], [9.74, -12.37, 15.0], [-0.0, -2.25, 15.0], [1.95, -3.37, 16.49], [9.74, -10.12, 16.49], [0.0, -4.5, 17.98], [7.79, -11.25, 17.98], [0.0, -2.25, 19.77], [9.74, -12.37, 19.77], [9.73, -10.13, 21.55], [1.97, -3.38, 21.54], [7.78, -11.26, 23.11], [0.03, -4.5, 23.07], [0.0, -2.25, 24.63], [9.75, -12.43, 24.59], [9.85, -10.29, 26.05], [7.77, -6.76, 6.96], [5.84, -7.87, 8.38], [9.74, -7.87, 8.33], [7.81, -15.74, 9.87], [7.77, -9.01, 9.92], [7.81, -6.74, 11.43], [5.83, -10.13, 11.44], [9.74, -7.87, 13.22], [5.84, -7.87, 13.22], [7.79, -9.0, 15.0], [9.74, -5.62, 15.0], [11.69, -6.75, 16.49], [7.79, -6.75, 16.49], [9.74, -7.87, 17.98], [5.84, -7.87, 17.98], [9.74, -5.62, 19.77], [7.79, -9.0, 19.77], [7.79, -6.78, 21.53], [-0.0, -0.03, 21.5], [5.85, -7.88, 23.13], [9.75, -7.87, 23.09], [7.79, -15.73, 24.5], [7.81, -9.02, 24.73], [7.87, -6.7, 26.14], [2.0, -3.2, 46.8], [3.62, -8.57, 46.55], [2.75, -5.92, 45.28], [1.85, -11.02, 45.56], [4.61, -3.71, 44.47], [5.66, -7.23, 43.73], [1.62, -1.8, 43.19], [2.67, -5.44, 42.24], [3.54, -8.21, 41.42], [4.51, -3.15, 41.42], [1.71, -10.49, 40.57], [5.21, -5.77, 39.69], [2.09, -3.29, 39.21], [3.64, -8.7, 38.32], [2.79, -5.92, 37.48], [1.81, -10.98, 37.48], [4.61, -3.63, 36.63], [5.66, -7.23, 35.74], [1.63, -1.84, 35.27], [2.68, -5.43, 34.38], [3.54, -8.21, 33.53], [4.51, -3.15, 33.54], [1.69, -10.5, 32.7], [5.12, -5.73, 31.72], [2.02, -3.3, 30.99], [3.64, -8.75, 30.37], [2.86, -5.97, 29.19], [1.82, -11.05, 29.74], [4.73, -3.52, 28.44], [5.79, -7.05, 28.15], [4.6, -12.19, 46.8], [8.17, -7.44, 46.55], [7.3, -4.79, 45.28], [6.39, -9.89, 45.56], [7.2, -12.71, 44.47], [10.2, -6.1, 43.73], [4.22, -10.8, 43.19], [7.22, -4.32, 42.24], [8.08, -7.08, 41.42], [7.11, -12.15, 41.42], [6.26, -9.37, 40.57], [7.8, -14.77, 39.69], [4.69, -12.29, 39.21], [8.18, -7.57, 38.32], [7.33, -4.79, 37.48], [6.36, -9.86, 37.48], [7.21, -12.63, 36.63], [10.21, -6.11, 35.74], [4.23, -10.84, 35.27], [7.23, -4.31, 34.38], [8.08, -7.08, 33.53], [7.11, -12.15, 33.54], [6.23, -9.38, 32.64], [7.81, -14.76, 31.81], [4.62, -12.25, 31.22], [8.22, -7.7, 30.51], [7.4, -4.83, 29.66], [6.35, -9.84, 29.57], [7.09, -12.57, 28.44], [10.0, -6.06, 28.2], [9.15, -11.07, 46.8], [-0.92, -9.69, 46.55], [9.9, -13.79, 45.28], [10.94, -8.77, 45.56], [0.06, -4.84, 44.47], [1.11, -8.35, 43.73], [8.76, -9.68, 43.19], [9.82, -13.32, 42.24], [-1.01, -9.33, 41.42], [-0.03, -4.27, 41.42], [10.8, -8.24, 40.57], [0.66, -6.9, 39.69], [9.24, -11.17, 39.21], [-0.91, -9.82, 38.32], [9.93, -13.79, 37.48], [10.9, -8.73, 37.48], [0.07, -4.76, 36.63], [1.12, -8.36, 35.74], [8.78, -9.71, 35.27], [9.83, -13.3, 34.38], [-1.01, -9.33, 33.53], [-0.03, -4.27, 33.54], [10.82, -8.26, 32.66], [0.63, -6.8, 31.6], [9.21, -11.16, 31.15], [-0.89, -9.88, 30.43], [9.8, -13.85, 29.46], [10.93, -8.74, 29.63], [-0.2, -4.73, 28.19], [1.07, -8.34, 28.09]], "relaxed_positions_A": [[5.82, -3.39, 6.96], [3.89, -4.5, 8.38], [7.79, -4.5, 8.33], [5.86, -12.37, 9.87], [5.82, -5.63, 9.92], [3.91, -13.48, 11.43], [3.88, -6.76, 11.44], [7.79, -4.5, 13.22], [3.9, -4.5, 13.22], [5.84, -5.62, 15.0], [5.84, -12.37, 15.0], [7.79, -13.5, 16.49], [5.84, -3.37, 16.49], [5.84, -14.62, 17.98], [3.9, -4.5, 17.98], [5.84, -12.37, 19.77], [5.84, -5.62, 19.77], [5.81, -3.35, 21.59], [7.75, -13.45, 21.51], [3.87, -4.46, 23.06], [5.87, -14.57, 23.05], [5.84, -12.32, 24.5], [5.82, -5.59, 24.66], [3.99, -13.33, 26.05], [1.92, -10.14, 6.96], [-0.0, -11.25, 8.38], [3.89, -11.25, 8.33], [3.91, -8.99, 9.87], [3.87, -2.26, 9.92], [1.96, -10.11, 11.43], [1.93, -3.38, 11.44], [3.9, -11.25, 13.22], [1.95, -1.12, 13.22], [3.9, -2.25, 15.0], [3.9, -9.0, 15.0], [5.84, -10.12, 16.49], [1.95, -10.12, 16.49], [3.9, -11.25, 17.98], [0.0, -11.25, 17.98], [3.9, -9.0, 19.77], [3.9, -2.25, 19.77], [1.95, -10.11, 21.56], [5.82, -10.06, 21.59], [1.89, -1.11, 23.04], [3.9, -11.21, 23.07], [3.84, -8.92, 24.64], [1.93, -12.33, 24.57], [1.73, -10.04, 25.96], [-0.03, -6.76, 6.96], [9.74, -14.62, 8.38], [1.94, -7.87, 8.33], [1.96, -5.62, 9.87], [-0.02, -9.01, 9.92], [0.02, -6.74, 11.43], [11.67, -6.76, 11.44], [1.95, -7.87, 13.22], [9.74, -14.62, 13.22], [0.0, -9.0, 15.0], [1.95, -5.62, 15.0], [3.9, -6.75, 16.49], [0.0, -6.75, 16.49], [1.95, -7.87, 17.98], [9.74, -14.62, 17.98], [1.95, -5.62, 19.77], [0.0, -9.0, 19.77], [0.0, -6.71, 21.51], [3.92, -6.71, 21.6], [9.69, -14.6, 22.97], [1.92, -7.85, 22.98], [1.91, -5.61, 24.55], [-0.06, -8.94, 24.42], [-0.14, -6.74, 26.05], [9.71, -10.14, 6.96], [7.79, -11.25, 8.38], [-0.0, -4.5, 8.33], [0.01, -2.24, 9.87], [9.72, -12.38, 9.92], [9.76, -10.11, 11.43], [7.77, -13.51, 11.44], [0.0, -4.5, 13.22], [7.79, -11.25, 13.22], [9.74, -12.37, 15.0], [0.0, -2.25, 15.0], [1.95, -3.37, 16.49], [9.74, -10.12, 16.49], [0.0, -4.5, 17.98], [7.79, -11.25, 17.98], [0.0, -2.25, 19.77], [9.74, -12.37, 19.77], [9.71, -10.1, 21.53], [1.96, -3.36, 21.55], [7.76, -11.22, 23.05], [-0.03, -4.45, 23.0], [-0.02, -2.24, 24.5], [9.72, -12.37, 24.45], [9.78, -10.22, 25.99], [7.77, -6.76, 6.96], [5.84, -7.87, 8.38], [9.74, -7.87, 8.33], [7.81, -15.74, 9.87], [7.77, -9.01, 9.92], [7.81, -6.74, 11.43], [5.83, -10.13, 11.44], [9.74, -7.87, 13.22], [5.84, -7.87, 13.22], [7.79, -9.0, 15.0], [9.74, -5.62, 15.0], [11.69, -6.75, 16.49], [7.79, -6.75, 16.49], [9.74, -7.87, 17.98], [5.84, -7.87, 17.98], [9.74, -5.62, 19.77], [7.79, -9.0, 19.77], [7.73, -6.72, 21.58], [-0.0, 0.0, 21.5], [5.85, -7.85, 23.11], [9.75, -7.83, 23.03], [7.8, -15.7, 24.43], [7.82, -8.97, 24.57], [8.12, -6.73, 26.15], [2.04, -3.26, 46.92], [3.66, -8.64, 46.67], [2.79, -5.98, 45.41], [1.88, -11.09, 45.69], [4.64, -3.78, 44.6], [5.69, -7.29, 43.86], [1.66, -1.87, 43.31], [2.71, -5.51, 42.36], [3.57, -8.28, 41.54], [4.55, -3.21, 41.54], [1.75, -10.56, 40.69], [5.24, -5.84, 39.81], [2.13, -3.36, 39.33], [3.67, -8.76, 38.45], [2.82, -5.99, 37.6], [1.85, -11.05, 37.6], [4.65, -3.7, 36.75], [5.7, -7.3, 35.86], [1.67, -1.91, 35.39], [2.72, -5.5, 34.51], [3.57, -8.28, 33.65], [4.55, -3.21, 33.66], [1.76, -10.54, 32.83], [5.46, -5.91, 32.08], [2.03, -3.23, 31.32], [3.74, -8.84, 30.29], [3.7, -6.6, 26.78], [1.91, -11.15, 29.9], [4.82, -3.7, 28.41], [6.34, -7.42, 28.05], [4.64, -12.26, 46.92], [8.2, -7.51, 46.67], [7.33, -4.86, 45.41], [6.43, -9.96, 45.69], [7.24, -12.78, 44.6], [10.24, -6.17, 43.86], [4.25, -10.87, 43.31], [7.26, -4.39, 42.36], [8.12, -7.15, 41.54], [7.14, -12.21, 41.54], [6.29, -9.44, 40.69], [7.84, -14.84, 39.81], [4.73, -12.36, 39.33], [8.22, -7.64, 38.45], [7.37, -4.86, 37.6], [6.39, -9.92, 37.6], [7.25, -12.7, 36.75], [10.24, -6.17, 35.86], [4.27, -10.9, 35.39], [7.27, -4.37, 34.51], [8.12, -7.15, 33.65], [7.14, -12.21, 33.66], [6.25, -9.47, 32.84], [7.85, -14.84, 31.94], [4.65, -12.36, 31.37], [8.3, -7.83, 30.69], [7.41, -4.99, 29.79], [6.43, -10.02, 29.83], [7.13, -12.73, 28.63], [10.05, -6.16, 28.3], [9.18, -11.14, 46.92], [-0.89, -9.76, 46.67], [9.93, -13.86, 45.41], [10.97, -8.84, 45.69], [0.1, -4.9, 44.6], [1.15, -8.42, 43.86], [8.8, -9.74, 43.31], [9.85, -13.38, 42.36], [-0.97, -9.4, 41.54], [0.0, -4.34, 41.54], [10.84, -8.31, 40.69], [0.7, -6.96, 39.81], [9.27, -11.23, 39.33], [-0.87, -9.89, 38.45], [9.97, -13.86, 37.6], [10.94, -8.8, 37.6], [0.1, -4.83, 36.75], [1.15, -8.42, 35.86], [8.81, -9.78, 35.39], [9.86, -13.37, 34.51], [-0.97, -9.4, 33.65], [0.0, -4.34, 33.66], [10.85, -8.3, 32.85], [0.44, -7.02, 31.97], [9.23, -11.23, 31.37], [-0.79, -9.95, 30.47], [9.91, -13.9, 29.65], [10.99, -8.82, 29.84], [-0.67, -4.65, 28.11], [1.15, -8.33, 27.96]], "largest_force_eV_per_A": 0.06}, "notes_on_the_results": {"warnings": ["NaTmS₂'s bare levels, and so the dipole, are those of its partly filled plane, and may be far from a real surface's. So may the line-up, where the crystals hardly bond.", "The joined cell has rearranged, moving an atom of Ba in BaCl₂ by 3.1 Å, and another search could end elsewhere.", "The crystals have begun to react or mix, and the values include that. These atoms have lost at least half of their shortest bonds to their own crystal, and are bonded to the other: 1 Ba of BaCl₂ (from Cl to S)."]}, "run_times": ["structure search with the learned potential PET-MAD and D3 (210 atoms): 191 s on 16 vCPUs (AMD EPYC).", "r²SCAN+rVV10 potentials and edges of a bulk crystal in our DFT code, 2 runs (4 to 12 atoms): 4 to 8 s each on 16 vCPUs (AMD EPYC, Intel Xeon).", "HSE06 band edges of a bulk crystal in our DFT code (4 atoms): 19 s on 16 vCPUs (AMD EPYC).", "HSE06 band edges of a bulk crystal in our DFT code (12 atoms): 7 s on 16 vCPUs (AMD EPYC).", "r²SCAN+rVV10 relaxation of a slab in our DFT code, 3 runs (90 to 210 atoms): 67 to 811 s each on 16 vCPUs (AMD EPYC, Intel Xeon).", "r²SCAN+rVV10 single point of a slab in our DFT code, 3 runs (90 to 210 atoms): 63 to 245 s each on 16 vCPUs (AMD EPYC, Intel Xeon)."]}